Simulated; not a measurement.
{"formula": "La5O4(TeO3)2Br3", "space_group": "C2/m", "property": "effective masses", "method": {"name": "r²SCAN without spin–orbit coupling or phonons, as the bare bands' conductivity masses, averaged over each edge's carriers at 300 K", "program": "The DFT code and BoltzTraP2 26.3.1", "known_error": "We have no test on bands as narrow as its holes', whose masses depend strongly on the functional, and whose real carriers often hop as small polarons, while in our tests the electrons' masses of 12 semiconductors were 8% off HSE06's."}, "notes": ["A carrier's mass is the harmonic mean over directions.", "The distance to the next band is the least at one k-point, among the states within 0.1 eV of the edge.", "Spin–orbit coupling on its heavy atoms can change the masses markedly.", "Values are capped at 50 mₑ. A heavier mass is only rough, and the interpolation's noise can make it far too light.", "Coordinates of k are in the reciprocal axes of the conventional cell.", "The remaining notes are on the crystal's structure and ground state.", "The gap in r²SCAN is typically 20 to 30% too narrow, by our tests."], "caution": "Some of these results are doubtful; see the notes after them.", "structure": {"cell": {"a": 13.117, "b": 5.753, "c": 10.514, "beta": 93.84}, "sites": [["La", "2a", 0, 0, 0], ["La", "4i", 0.2962, 0, 0.104], ["La", "4i", 0.3857, 0, 0.7699], ["Te", "4i", 0.0726, 0, 0.6834], ["Br", "2d", 0, 0.5, 0.5], ["Br", "4i", 0.1812, 0, 0.3673], ["O", "4i", 0.2082, 0, 0.7437], ["O", "8j", 0.0391, 0.2394, 0.798], ["O", "8j", 0.1488, 0.2533, 0.0573]], "relaxed_in": "r²SCAN", "starting_structure": "a guess, made by putting other elements into another crystal's structure, and relaxing or resizing it with learned potentials"}, "values": {"electron_mass_mₑ": 1.3, "electron_masses_by_direction_mₑ": {"along b": 0.54, "at 2° from the normal to the ab plane": 2.3, "at 2° from a": "over 50"}, "electron_density_of_states_mass_mₑ": 3.0, "effective_density_of_conduction_states_at_300_K_per_cm3": 1.3e+20, "conduction_bottom_at": "near k = (0.03, 0.51, −0.5)", "distance_to_the_next_conduction_band_eV": 0.42, "hole_mass_mₑ": 4.9, "hole_masses_by_direction_mₑ": {"along b": 2.3, "at 6° from a": 9.8, "at 6° from the normal to the ab plane": 14}, "hole_density_of_states_mass_mₑ": 14, "effective_density_of_valence_states_at_300_K_per_cm3": 1.3e+21, "valence_top_at": "zone-boundary point k = (1, 0, 0)", "distance_to_the_next_valence_band_eV": 0.0}, "ground_state": {"method": "r²SCAN", "program": "dft", "energy_above_hull_meV_per_atom": 0, "magnetic_order": "none"}, "notes_on_the_results": {"notes": ["Electrons, whose edge lies at a point near k = (0.03, 0.51, −0.5): 0.54 mₑ along b, 2.28 at 2° from the normal to the ab plane and 51 at 2° from a, with a harmonic mean of 1.31. Their density-of-states mass, with all bands and valleys, is 3.05 mₑ. At the edge's own wavevector, the next band lies 0.60 eV higher. Among the states within 0.1 eV of the edge, that vertical distance falls to about 0.42 eV.", "HSE06 puts the valence top near k = (0, 0.49, 0), so the holes' masses may differ from these.", "With spin–orbit coupling the valence top is at Γ, so the holes' masses may differ from these."]}, "run_times": {"this_property": ["r²SCAN single point with band energies, 5 runs (20 atoms, 30 k-points): from 7 s (bands at 43 k-points) to 73 s (bands at 259 k-points) on 16 vCPUs, summing to 3.3 min.", "r²SCAN single point with band energies (20 atoms, 30 k-points, bands at 1 k-point): 24 s on 4 vCPUs (Intel Xeon).", "BoltzTraP2, band interpolation and Boltzmann transport (20 atoms, 11 bands, 554 irreducible k-points): 10 s on 4 vCPUs (AMD EPYC).", "Together these used 55 vCPU-minutes."]}}